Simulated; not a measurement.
{"series": "Selective deposition: HfCp₂Me₂ [bis(cyclopentadienyl)dimethylhafnium] on a layer of each inhibitor on amorphous HfO₂ with 6.7 OH per nm²", "what_changes": "the inhibitor", "about": "These values are gathered from the members' own records, and the series may have further members that aren't given here. A pair of members is compared in the methods that have both. The methods disagree on it if two put it in opposite orders, each by more than any stated margin, and it's otherwise too close to tell if one is within that margin. Signs are counted likewise. A percentage is null where the mean size is within the margin. Agreement between methods doesn't show that they're right.", "quantities": [{"quantity": "the whole precursor's adsorption energy on the full layer, in eV", "methods_and_checks": ["Plane-wave PAW DFT on slabs in the DFT code. Learned potentials proposed the structures, r²SCAN+rVV10 converged them, and any other method is a single point on those. Energies have no zero-point terms. Each member has the fastest of its searched reactions, by transition-state theory at 250 °C and 10 Pa, so the sort can change along the series. A product can fall back until its by-product leaves, or until a further step uses it up, which is assumed to take a second. An H atom that splits off an arriving molecule on a metal is assumed not to return. The layer is one packing in a small periodic cell, on an ideal slab, and a missing molecule repeats in every cell. A real layer has a range of gaps, and boundaries and dirt, and can spread aside to make room. A co-reactant can also change it, as by hydrolysing a silane's remaining ligands. So these numbers don't say whether a real film grows. No barrier in a layer has been checked against a measurement. Forty cases on layers were searched again, from another seed and with twice the effort. In r²SCAN+rVV10, 76 bound states moved by 0.06 eV on average (5% of the binding), and three were lower by 0.2 to 0.9 eV. 126 reactions' tops moved by 0.15 eV (13% of their mean distance from the gas's level): 12 were lower by 0.2 to 1.3 eV, and 14 higher by 0.2 to 1.0. So the fastest rate at 250 °C moved over a hundredfold on 17 of 75 faces. Both searches share their potentials and their rules for sites, and can miss the same path. These are calculated steps on ideal slabs, and no forecast of whether or where a film grows, even where the methods agree. A rule that we built on such steps called 22 of 50 published cases of selective deposition rightly (44%), where always saying “no selectivity” gets 25."], "members": [{"member": "AcOH [acetic acid]", "r²SCAN+rVV10": -0.82, "rev-vdW-DF2": -0.71, "optB88-vdW": -1.02, "HSE06-D3(BJ)": -0.83, "ωB97M-V": -0.95}, {"member": "BuPO₃H₂ [butylphosphonic acid]", "r²SCAN+rVV10": -0.74, "rev-vdW-DF2": -0.7, "optB88-vdW": -1.01, "HSE06-D3(BJ)": -0.82, "ωB97M-V": -0.87}, {"member": "BuSH [butanethiol]", "r²SCAN+rVV10": -0.72, "rev-vdW-DF2": -0.61, "optB88-vdW": -0.93, "HSE06-D3(BJ)": -0.75, "ωB97M-V": -0.87}, {"member": "Hacac [acetylacetone (enol)]", "r²SCAN+rVV10": -0.64, "rev-vdW-DF2": -0.56, "optB88-vdW": -0.85, "HSE06-D3(BJ)": -0.69, "ωB97M-V": -0.76}, {"member": "Si(nPr)(OMe)₃ [trimethoxy(propyl)silane]", "r²SCAN+rVV10": -0.66, "rev-vdW-DF2": -0.6, "optB88-vdW": -0.89, "HSE06-D3(BJ)": -0.73, "ωB97M-V": -0.79}, {"member": "SiMe₂(NMe₂)₂ [bis(dimethylamino)dimethylsilane]", "r²SCAN+rVV10": -0.62, "rev-vdW-DF2": -0.52, "optB88-vdW": -0.82, "HSE06-D3(BJ)": -0.74, "ωB97M-V": -0.76}, {"member": "SiMe₃(NMe₂) [(dimethylamino)trimethylsilane]", "r²SCAN+rVV10": -0.76, "rev-vdW-DF2": -0.65, "optB88-vdW": -1.01, "HSE06-D3(BJ)": -0.87, "ωB97M-V": -0.89}, {"member": "aniline", "r²SCAN+rVV10": -0.67, "rev-vdW-DF2": -0.58, "optB88-vdW": -0.85, "HSE06-D3(BJ)": -0.72, "ωB97M-V": -0.8}]}, {"quantity": "the energy of the fastest reaction's top on the full layer, from the reactants, in eV"}, {"quantity": "the whole precursor's adsorption energy on the layer with one molecule missing, in eV", "methods_and_checks": ["Plane-wave PAW DFT on slabs in the DFT code. Learned potentials proposed the structures, r²SCAN+rVV10 converged them, and any other method is a single point on those. Energies have no zero-point terms. Each member has the fastest of its searched reactions, by transition-state theory at 250 °C and 10 Pa, so the sort can change along the series. A product can fall back until its by-product leaves, or until a further step uses it up, which is assumed to take a second. An H atom that splits off an arriving molecule on a metal is assumed not to return. The layer is one packing in a small periodic cell, on an ideal slab, and a missing molecule repeats in every cell. A real layer has a range of gaps, and boundaries and dirt, and can spread aside to make room. A co-reactant can also change it, as by hydrolysing a silane's remaining ligands. So these numbers don't say whether a real film grows. No barrier in a layer has been checked against a measurement. Forty cases on layers were searched again, from another seed and with twice the effort. In r²SCAN+rVV10, 76 bound states moved by 0.06 eV on average (5% of the binding), and three were lower by 0.2 to 0.9 eV. 126 reactions' tops moved by 0.15 eV (13% of their mean distance from the gas's level): 12 were lower by 0.2 to 1.3 eV, and 14 higher by 0.2 to 1.0. So the fastest rate at 250 °C moved over a hundredfold on 17 of 75 faces. Both searches share their potentials and their rules for sites, and can miss the same path. These are calculated steps on ideal slabs, and no forecast of whether or where a film grows, even where the methods agree. A rule that we built on such steps called 22 of 50 published cases of selective deposition rightly (44%), where always saying “no selectivity” gets 25."], "members": [{"member": "AcOH [acetic acid]", "r²SCAN+rVV10": -0.74, "rev-vdW-DF2": -0.63, "optB88-vdW": -0.92, "HSE06-D3(BJ)": -0.77, "ωB97M-V": -0.86}, {"member": "BuPO₃H₂ [butylphosphonic acid]", "r²SCAN+rVV10": -0.99, "rev-vdW-DF2": -0.91, "optB88-vdW": -1.19, "HSE06-D3(BJ)": -1.09, "ωB97M-V": -1.06}, {"member": "BuSH [butanethiol]", "r²SCAN+rVV10": -0.81, "rev-vdW-DF2": -0.74, "optB88-vdW": -1.04, "HSE06-D3(BJ)": -0.91, "ωB97M-V": -0.94}, {"member": "Hacac [acetylacetone (enol)]", "r²SCAN+rVV10": -0.62, "rev-vdW-DF2": -0.54, "optB88-vdW": -0.8, "HSE06-D3(BJ)": -0.69, "ωB97M-V": -0.72}, {"member": "Si(nPr)(OMe)₃ [trimethoxy(propyl)silane]", "r²SCAN+rVV10": -1.04, "rev-vdW-DF2": -0.91, "optB88-vdW": -1.27, "HSE06-D3(BJ)": -1.15, "ωB97M-V": -1.19}, {"member": "SiMe₂(NMe₂)₂ [bis(dimethylamino)dimethylsilane]", "r²SCAN+rVV10": -1.17, "rev-vdW-DF2": -1.0, "optB88-vdW": -1.36, "HSE06-D3(BJ)": -1.44, "ωB97M-V": -1.3}, {"member": "SiMe₃(NMe₂) [(dimethylamino)trimethylsilane]", "r²SCAN+rVV10": -1.05, "rev-vdW-DF2": -0.87, "optB88-vdW": -1.28, "HSE06-D3(BJ)": -1.28, "ωB97M-V": -1.25}, {"member": "aniline", "r²SCAN+rVV10": -0.79, "rev-vdW-DF2": -0.67, "optB88-vdW": -0.97, "HSE06-D3(BJ)": -0.85, "ωB97M-V": -0.92}]}, {"quantity": "the energy of the fastest reaction's top on the layer with one molecule missing, from the reactants, in eV"}]}